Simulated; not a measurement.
{"formula": "Cs2Zr7CBr18", "space_group": "R-3", "property": "a calculation that gave no result", "of": {"calculation": "a calculation of field gradients", "settings": {"element": "Br", "spin_orbit": false}}, "method": {"name": "a calculation of field gradients, for the crystal as relaxed in r²SCAN+rVV10", "program": "dft"}, "notes": ["The remaining notes are on the crystal's structure and ground state.", "Without a U, the gap in r²SCAN+rVV10 of a compound with moments on an open d shell can be several times too narrow.", "r²SCAN+rVV10 can choose the wrong magnetic order, or give one to a crystal that really has none."], "caution": "The crystal's structure or ground state is in some doubt; see the notes after the results.", "structure": {"cell": {"a": 9.988, "c": 27.508}, "sites": [["Cs", "6c", 0, 0, 0.277], ["Zr", "3a", 0, 0, 0], ["Zr", "18f", 0.0454, 0.205, 0.5477], ["C", "3b", 0, 0, 0.5], ["Br", "18f", 0.0366, 0.2377, 0.9428], ["Br", "18f", 0.0438, 0.2412, 0.1671], ["Br", "18f", 0.0521, 0.2392, 0.3881]], "relaxed_in": "r²SCAN+rVV10", "starting_structure": "a guess, made by putting other elements into another crystal's structure, and relaxing or resizing it with learned potentials"}, "ground_state": {"method": "r²SCAN+rVV10", "program": "dft", "energy_above_hull_meV_per_atom": 0, "magnetic_order": "ferromagnetic", "kind_of_order_is_decided_in_this_method": false}, "notes_on_the_results": {"notes": ["The electrons settled in another state when they were calculated again.", "The remaining notes are on the crystal's structure and ground state.", "The magnetic order is undecided, since the lowest states are too close to rank with confidence.", "A distortion to a lower symmetry strains the crystal by up to 0.2% and shifts atoms by up to 0.03 Å, which is averaged out in the structure that is given."]}, "run_times": {"this_calculation": ["r²SCAN+rVV10 single point with electric field gradients (28 atoms, 60 k-points, spin-polarised): 3.6 min on 16 vCPUs (Intel Xeon)."]}}